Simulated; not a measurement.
{"material": "P-6m2 TaN(11-20) on Pbcm CaNb₂O₄(010)", "family": "metals on semiconductors and insulators", "design": {"substrate": "CaNb2O4", "film": "TaN P-6m2", "fit": 1}, "method": "One abrupt interface between two stoichiometric slabs in vacuum, at 0 K, with the film strained to the substrate. Indices are on the axes of each space group's standard setting. Each crystal was relaxed beforehand in r²SCAN+rVV10 in VASP. The learned potential PET-MAD ranked its faces and endings, and with D3 chose the arrangement, and but for magnetic metals and some other magnets set the film's thinning and inner displacements and each slab's far face, which DFT holds as they are. r²SCAN+rVV10 in our DFT code (PAW, 480 eV, dipole correction) relaxed up to 6 Å on each side of the interface, and the same atoms of each slab alone, for up to three pairs of endings. The values are those of the pair with the highest work of separation less the cost of its two cuts, which is the potential's less what the bare slabs gain in DFT. Band edges are those of the unstrained bulk crystals in HSE06, plus any spin–orbit shift from r²SCAN in VASP, lined up by the atoms' potentials in each slab's middle, and followed to the interface along any field there.", "check_against_measurements": {"summary": "The barriers were compared with published measurements on 249 pairs, whatever face was measured and with a pair's two barriers related by its measured gap, and were 0.45 eV off for electrons and 0.53 for holes (root mean square), with the largest misses on wide gaps. Their differences between two substrates under one metal beat predicting none, though for electrons only narrowly without the gaps of over 5 eV, but those between two metals on one substrate didn't: they were 0.44 eV off against 0.38, though 70% of those measured at 0.2 eV or more had the right sign. The works were compared with those of 62 pairs, mostly from liquid drops on ceramics or glass and then raised by 28% (the median by which the solid metals' calculated surface energies exceed their liquids' measured surface tensions), and were 0.76 J/m² too high on average, most of all on nitrides, SiC and diamond, and their differences were worse than predicting none (1.04 against 0.54 J/m²). The dipole is unchecked. Where two metals' barriers were calculated to differ by 0.65 eV or more, the measured difference was typically a third of that, so a ranking of metals is the calculation's, and may not hold in real contacts. The 25 electron barriers that were calculated at 0.6 eV or less, with 1.5 eV or more for holes, were 0.5 eV too low on average. About a fifth of the library was added after this comparison: most of its magnets, ordered alloys and semimetals, every crystal of over 24 atoms, and those with Pr, Nd or a noble gas. Eleven electron barriers with those metals, seven of them Cr's, were then 0.77 eV off, or 0.43 without Cr on BN, which was 2.2 eV too low. Three more were stopped unfinished.", "properties": {"electron barrier": {"bar": "missed, with an error in a change of substrate of 0.63 eV, against a bar of 0.40 and 1.31 for predicting no change", "least_change_taken_as_resolved": "0.65 eV"}, "hole barrier": {"bar": "missed, with an error in a change of substrate of 0.80 eV, against a bar of 0.40 and 1.71 for predicting no change", "least_change_taken_as_resolved": "0.8 eV"}}, "failed": {"a barrier's change between two metals on one substrate": "an error of 0.44 eV, against a bar of 0.40 and 0.38 for predicting no change", "work of separation": "an error in a change of 1.04 J/m², against a bar of 0.45 and 0.54 for predicting no change"}}, "known_limit": "Against measurements of liquid metals on crystals with a gap, this method's works of separation did worse than predicting no change. They are those of ideal, clean faces, and can be many times the measured ones, above all on diamond, SiC and nitrides.", "warnings": ["Only those faces of CaNb₂O₄ that have small cells were tried, so it may have one of lower energy.", "Nothing tests how far the two crystals would react in time, or whether this interface could be grown. Other faces, endings or oxygen contents can give very different values."], "caution": "Some of these results are doubtful; see the notes after them.", "substrate": {"formula": "CaNb2O4", "space_group": "Pbcm", "lattice_lengths_A": [5.048, 11.88, 5.831], "face": "(010)", "cells_in_the_ending": 1, "outer_planes_before_relaxing": "Ca, O₄ at 1.6 Å, Nb₄ at 2.9 Å (the cut goes through a plane of Ca₂, and leaves it partly filled, with Ca)", "on_the_relaxed_bare_face": "each element's outermost atom lies at a depth of 0.0 Å for Ca, 1.4 Å for O and 2.7 Å for Nb", "hse06_gap_eV": 2.09, "r2scan_rvv10_gap_without_spin_orbit_coupling_eV": 1.5, "spin_orbit_coupling_included": true, "bare_ionisation_energy_eV": 2.35, "bare_electron_affinity_eV": 0.25}, "film": {"formula": "TaN", "space_group": "P-6m2", "lattice_lengths_A": [2.931, 2.931, 2.881], "face": "(11-20)", "cells_in_the_ending": 1, "outer_planes_before_relaxing": "TaN, TaN at 1.5 Å, TaN at 2.9 Å", "on_the_relaxed_bare_face": "each element's outermost atom lies at a depth of 0.0 Å for Ta and 0.1 Å for N", "note": "The lattice lengths are the unstrained crystal's, and the bare levels the strained film's.", "bare_work_function_eV": 4.6}, "fit": "2 cells of TaN(11-20) on 1 of CaNb₂O₄(010), with [1-100] along [100], in 29.4 Å² and 88 atoms; the film is strained by +1.2% and −0.5% in the plane and +0.1% along its normal", "values": {"electron_barrier_eV": 2.08, "hole_barrier_eV": 0.01, "work_of_separation_J_per_m2": 1.41, "shortest_distance_across_A": 2.65, "interface_dipole_eV": 2.27}, "standard_errors": {"electron_barrier_eV": 0.2, "hole_barrier_eV": 0.2, "interface_dipole_eV": 0.2}, "definitions": {"electron_barrier_eV": "The substrate's conduction edge less the Fermi level.", "hole_barrier_eV": "The Fermi level less the substrate's valence edge.", "work_of_separation_J_per_m2": "The energy to part the interface into two relaxed slabs, with the film still strained.", "shortest_distance_across_A": "The shortest distance between an atom of the substrate and one of the film.", "interface_dipole_eV": "How far joining raises the film's levels against the substrate's, from where a common vacuum level puts them.", "standard_errors": "Rough allowances for tied endings, a field in a slab, charge in r²SCAN's bands or a semimetal's gap on the k-mesh. They aren't statistical, and leave out the method's own error."}, "search": ["the learned potential PET-MAD, with D3's dispersion, relaxed 32 placings of 2 pairs of endings, and has a work of separation of 1.81 J/m² for this one", "CaNb₂O₄ ends, before relaxing and in one cell of its face, in Ca, O₄ at 1.6 Å, Nb₄ at 2.9 Å (the cut goes through a plane of Ca₂, and leaves it partly filled, with Ca)", "TaN ends, before relaxing and in one cell of its face, in TaN, TaN at 1.5 Å, TaN at 2.9 Å"], "other_endings": ["in the same DFT with CaNb₂O₄ ending in Ca, O₄ at 1.7 Å, Nb₄ at 3.0 Å (the cut goes through a plane of Ca₂, and leaves it partly filled, with Ca), which ranks 0.09 J/m² behind: electron barrier 2.09 eV, hole barrier 0.00 eV, dipole +2.15 eV and work of separation 1.46 J/m², with a bare ionisation energy of 2.45 eV for CaNb₂O₄ and N–Ca nearest across (its joined cell's furthest atom, of Ca, moved 0.25 Å; less sure, for charge in r²SCAN's own bands, a negative barrier and states deep in a bare slab's gap)"], "bonding": "shortest distance across 2.65 Å (N–Ca, the film's atom first); contacts within 1.17 times their covalent radii and 0.7 Å of both atoms' shortest: N–Ca 6.8 per nm² at 2.65–2.68 Å, Ta–Ca 10.2 per nm² at 3.23–3.33 Å", "structure": {"cell_A": [[5.048, 0.0, 0.0], [0.0, 5.831, 0.0], [0.0, 0.0, 50.4]], "symbols": "Ca O O O O Nb Nb Nb Nb O O O O Ca Ca O O O O Nb Nb Nb Nb O O O O Ca Ca O O O O Nb Nb Nb Nb O O O O Ca Ca O O O O Nb Nb Nb Nb O O O O Ca Ta N Ta N Ta N Ta N Ta N Ta N Ta N Ta N Ta N Ta N Ta N Ta N Ta N Ta N Ta N Ta N", "substrate_atoms": 56, "positions_from_the_learned_potential_A": [[0.89, 4.37, 7.59], [0.05, 2.9, 8.94], [0.05, 0.01, 8.95], [2.58, 4.37, 8.93], [2.55, 1.45, 9.01], [4.24, 4.37, 10.23], [1.74, 0.01, 10.27], [1.74, 2.9, 10.26], [4.23, 1.46, 10.23], [2.57, 4.37, 11.53], [2.59, 1.46, 11.56], [0.02, 2.92, 11.58], [0.02, 5.82, 11.58], [0.97, 1.46, 13.16], [4.08, 4.37, 13.25], [5.01, 2.89, 14.84], [5.01, 0.03, 14.84], [2.49, 4.37, 14.87], [2.46, 1.46, 14.91], [0.8, 4.37, 16.13], [3.31, 0.0, 16.18], [3.31, 2.92, 16.18], [0.8, 1.46, 16.22], [2.46, 4.37, 17.44], [2.49, 1.46, 17.48], [5.01, 2.94, 17.51], [5.01, 5.8, 17.51], [4.08, 1.46, 19.1], [0.97, 4.37, 19.19], [0.04, 2.89, 20.78], [0.04, 0.03, 20.78], [2.56, 4.37, 20.81], [2.59, 1.46, 20.85], [4.24, 4.37, 22.07], [1.74, 0.0, 22.12], [1.74, 2.92, 22.12], [4.24, 1.46, 22.16], [2.59, 4.37, 23.38], [2.56, 1.46, 23.42], [0.04, 2.94, 23.45], [0.04, 5.8, 23.45], [0.97, 1.46, 25.04], [4.08, 4.37, 25.13], [5.03, 2.9, 26.7], [5.03, 0.01, 26.71], [2.47, 4.37, 26.73], [2.48, 1.45, 26.75], [0.82, 4.37, 28.05], [3.31, 5.82, 28.03], [3.31, 2.92, 28.03], [0.82, 1.45, 28.06], [2.49, 4.37, 29.28], [2.5, 1.45, 29.32], [5.0, 2.91, 29.29], [5.0, 5.83, 29.29], [4.21, 1.45, 30.88], [4.24, 1.48, 42.81], [0.66, 2.94, 42.78], [1.58, 1.48, 41.5], [3.27, 2.94, 41.48], [4.11, 1.48, 39.98], [0.75, 2.94, 39.96], [1.59, 1.48, 38.53], [3.26, 2.94, 38.52], [4.11, 1.48, 37.05], [0.74, 2.94, 37.06], [1.6, 1.48, 35.62], [3.28, 2.94, 35.61], [4.11, 1.48, 34.11], [0.76, 2.96, 34.13], [1.67, 1.48, 32.83], [3.18, 2.91, 32.76], [4.24, 4.4, 42.81], [0.66, 0.02, 42.78], [1.58, 4.4, 41.5], [3.27, 0.02, 41.48], [4.11, 4.4, 39.98], [0.75, 0.02, 39.96], [1.59, 4.4, 38.53], [3.26, 0.02, 38.52], [4.11, 4.4, 37.05], [0.74, 0.02, 37.06], [1.59, 4.4, 35.59], [3.28, 0.02, 35.61], [4.11, 4.39, 34.06], [0.77, 5.82, 34.13], [1.7, 4.4, 32.73], [3.18, 0.04, 32.76]], "relaxed_positions_A": [[0.89, 4.37, 7.59], [0.05, 2.9, 8.94], [0.05, 0.01, 8.95], [2.58, 4.37, 8.93], [2.55, 1.45, 9.01], [4.24, 4.37, 10.23], [1.74, 0.01, 10.27], [1.74, 2.9, 10.26], [4.23, 1.46, 10.23], [2.57, 4.37, 11.53], [2.59, 1.46, 11.56], [0.02, 2.92, 11.58], [0.02, 5.82, 11.58], [0.97, 1.46, 13.16], [4.08, 4.37, 13.25], [5.01, 2.89, 14.84], [5.01, 0.03, 14.84], [2.49, 4.37, 14.87], [2.46, 1.46, 14.91], [0.8, 4.37, 16.13], [3.31, 0.0, 16.18], [3.31, 2.92, 16.18], [0.8, 1.46, 16.22], [2.46, 4.37, 17.44], [2.49, 1.46, 17.48], [5.01, 2.94, 17.51], [5.01, 5.8, 17.51], [4.08, 1.46, 19.1], [0.97, 4.37, 19.19], [0.04, 2.89, 20.78], [0.04, 0.03, 20.78], [2.56, 4.37, 20.81], [2.59, 1.46, 20.85], [4.24, 4.37, 22.07], [1.74, 0.0, 22.12], [1.74, 2.92, 22.12], [4.24, 1.46, 22.16], [2.59, 4.37, 23.38], [2.56, 1.46, 23.42], [0.04, 2.94, 23.45], [0.04, 5.8, 23.45], [0.97, 1.46, 25.04], [4.08, 4.37, 25.13], [5.01, 2.9, 26.7], [5.01, 0.01, 26.7], [2.46, 4.37, 26.73], [2.45, 1.46, 26.76], [0.8, 4.37, 28.04], [3.3, 5.82, 28.02], [3.3, 2.92, 28.02], [0.8, 1.46, 28.05], [2.47, 4.37, 29.25], [2.49, 1.46, 29.3], [4.98, 2.91, 29.28], [4.98, 5.84, 29.28], [4.18, 1.46, 30.83], [4.27, 1.48, 42.88], [0.69, 2.94, 42.84], [1.61, 1.48, 41.56], [3.3, 2.93, 41.54], [4.14, 1.48, 40.05], [0.78, 2.93, 40.03], [1.62, 1.48, 38.59], [3.29, 2.93, 38.59], [4.14, 1.48, 37.12], [0.77, 2.94, 37.13], [1.62, 1.48, 35.68], [3.31, 2.94, 35.66], [4.14, 1.48, 34.16], [0.76, 2.95, 34.2], [1.69, 1.48, 32.88], [3.17, 2.92, 32.83], [4.27, 4.39, 42.88], [0.69, 0.02, 42.84], [1.61, 4.39, 41.56], [3.3, 0.02, 41.54], [4.14, 4.39, 40.05], [0.78, 0.02, 40.03], [1.62, 4.39, 38.59], [3.29, 0.02, 38.59], [4.14, 4.39, 37.11], [0.77, 0.02, 37.13], [1.61, 4.39, 35.65], [3.31, 0.01, 35.66], [4.12, 4.39, 34.13], [0.76, 5.83, 34.2], [1.68, 4.39, 32.77], [3.17, 0.03, 32.83]], "largest_force_eV_per_A": 0.044}, "notes_on_the_results": {"warnings": ["Alone, the slab of CaNb₂O₄ has states deep in its gap, as a face that isn't fully reconstructed does. Its bare levels, the dipole and the work may therefore be far from a real surface's, and so may the line-up where the crystals hardly bond.", "The Fermi level has reached r²SCAN's own valence band, whose carriers hold it back, so the barriers are less sure. The edges are read just behind the relaxed atoms."]}, "run_times": ["structure search with the learned potential PET-MAD and D3 (88 atoms): 147 s on 16 vCPUs (Intel Xeon).", "r²SCAN+rVV10 potentials and edges of a bulk crystal in our DFT code (28 atoms): 12 s on 16 vCPUs (Intel Xeon).", "HSE06 band edges of a bulk crystal in our DFT code (28 atoms): 9 s on 60 vCPUs (AMD EPYC).", "r²SCAN+rVV10 relaxation of a slab in our DFT code, 4 runs (56 to 88 atoms): 212 to 1,615 s each on 16 vCPUs (AMD EPYC).", "r²SCAN+rVV10 single point of a slab in our DFT code, 4 runs (56 to 88 atoms): 142 to 805 s each on 16 vCPUs (AMD EPYC, Intel Xeon).", "r²SCAN+rVV10 relaxation of a slab in our DFT code (32 atoms): 32 s on 16 vCPUs (AMD EPYC).", "r²SCAN+rVV10 single point of a slab in our DFT code (32 atoms): 34 s on 16 vCPUs (Intel Xeon)."]}